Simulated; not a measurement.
{"formula": "FrIF6", "space_group": "R-3", "property": "orbital make-up of the electronic states", "method": {"name": "r²SCAN, with Löwdin's projections of the states", "program": "our DFT code", "known_error": "In our tests on 61 crystals, our DFT code and VASP agreed within 0.05 eV on a centre and 1 point on a share nine times in ten, but another choice of orbitals often changes a share by 10 to 60% of itself, and typically moves a centre by 0.1 eV, or by 0.3 for an early metal's d and 0.7 for a metal's p."}, "notes": ["Our DFT code projects the states on free atoms' orbitals, made orthogonal by Löwdin's method, and our own script averages over energy, so counts and shares are approximate.", "A shell's centre is the mean energy of the middle 80% of its filled states, over all its element's atoms, and its marks are the means around their 10% and 90% points. Its count includes its share of the bonds, so a formally empty shell has one too.", "What a shell has below the lowest energy that is counted, as in the 2s bands of N, O and F, is left out, so its count can be short.", "Energies are from the valence-band top, and states are counted down to −12 eV. A shell may have gaps between its marks, so its centre is a mean and needn't be a level. Weight in a distant band can pull a mark far out, and the centre too.", "The shares of the highest filled and the lowest empty state are means over any states that are degenerate with them. Those within 0.3 eV can differ, since a flatter band nearby can outweigh that state.", "The rest of the states lies in shells that aren't named, such as most elements' outer s, or in no orbital, as between the atoms. Most metals' empty p shells aren't projected on, so their neighbours' counts and shares take in part of that weight.", "These states are calculated without spin–orbit coupling, which would split I 5p.", "The remaining notes are on the crystal's structure and ground state.", "Nearly all the compounds of Fr from which the hull is built are copies of like elements' compounds, so a missing competing phase is likelier than usual.", "The gap of a halide in r²SCAN is typically 25 to 35% too narrow, by our tests.", "With spin–orbit coupling a gap in r²SCAN is usually too narrow, so it needn't be nearer the real one than the gap without."], "values": {"filled_shells": {"I 5p": {"electrons_per_atom": 1.7, "centre_eV": -6.72, "lower_mark_eV": -6.8, "upper_mark_eV": -6.3}, "F 2p": {"electrons_per_atom": 5.5, "centre_eV": -3.39, "lower_mark_eV": -5.9, "upper_mark_eV": -2.2}}, "shares_within_0.3_eV_of_the_valence_band_top_percent": {"F 2p": 74, "the rest": 26}, "shares_within_0.3_eV_of_the_conduction_band_bottom_percent": {"I 5p": 59, "F 2p": 33, "the rest": 8}, "shares_of_the_highest_filled_state_percent": {"F 2p": 74, "the rest": 26}, "shares_of_the_lowest_empty_state_percent": {"I 5p": 56, "F 2p": 31, "the rest": 13}}, "structure": {"cell": {"a": 8.112, "c": 8.378}, "sites": [["Fr", "3a", 0, 0, 0], ["I", "3b", 0, 0, 0.5], ["F", "18f", 0.0487, 0.2182, 0.6413]], "relaxed_in": "r²SCAN", "starting_structure": "a guess, made by putting other elements into another crystal's structure, with its cell estimated from like compounds, by learned potentials and a fit to DFT's volumes"}, "ground_state": {"method": "r²SCAN", "program": "our DFT code", "energy_above_hull_meV_per_atom": 11, "magnetic_order": "none"}, "run_times": {"this_property": ["Our DFT code, r²SCAN single point with density of states (8 atoms, 5×5×5 k-mesh, 11×11×11 k-mesh for the density of states): 11 s on 16 vCPUs (Intel Xeon)."]}}